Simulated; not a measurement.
{"series": "Adsorption of the methylsilanes on hydroxylated monoclinic HfO₂(-111), with 2.3 terminal OH and 2.3 bridging OH per nm²", "what_changes": "the number of methyl groups", "about": "These values are gathered from the members' own records, and the series may have further members that aren't given here. A pair of members is compared in the methods that have both. The methods disagree on it if two put it in opposite orders, each by more than any stated margin, and it's otherwise too close to tell if one is within that margin. Signs are counted likewise. A percentage is null where the mean size is within the margin. Agreement between methods doesn't show that they're right.", "quantities": [{"quantity": "adsorption energy, in eV", "methods_and_checks": ["Plane-wave PAW DFT, with one adsorbate in a periodic slab's cell. A learned potential proposed the poses, r²SCAN+rVV10 relaxed the best, and the other functionals took its lowest structure, which they relaxed again on metals and left as it was elsewhere, so another form may be lower in them. Each value is for the lowest structure found in which the adsorbate stays whole, counted from the clean slab and the free adsorbate, and is negative for binding. A member that reacted in every start, or in effect in its lowest structure, is missing. Reactions weren't searched for and no barrier was calculated, so a member with no remark on a lower product may be only metastable too. Members can also differ in their cell, as each one's coverage shows, and unlike surfaces in their slab's thickness and in how fully they're ended."], "members": [{"member": "SiH4", "note": "0.8 per nm²; Si bonded to the surface's O at 1.71 Å; its class is unchecked against measurements", "r²SCAN+rVV10": -0.57, "rev-vdW-DF2": -0.28, "RPBE-D3": -0.11, "HSE06-D3": -0.71, "ωB97M-V": -0.48}, {"member": "SiHMe3", "note": "0.8 per nm²; H bonded to the surface's Hf at 2.17 Å; its class is unchecked against measurements", "r²SCAN+rVV10": -0.8, "rev-vdW-DF2": -0.66, "RPBE-D3": -0.72, "HSE06-D3": -0.93, "ωB97M-V": -0.83}, {"member": "SiMe4", "note": "0.8 per nm²; C partly bonded to the surface's Hf at 3.02 Å; its class is unchecked against measurements", "r²SCAN+rVV10": -0.67, "rev-vdW-DF2": -0.5, "RPBE-D3": -0.57, "HSE06-D3": -0.77, "ωB97M-V": -0.71}], "agreement": {"margin": 0.05, "all methods": {"on_each_member's_sign": {"agree": 3, "disagree": 0}, "on_each_pair's_order": {"agree": 3, "disagree": 0}}, "rev-vdW-DF2 against r²SCAN+rVV10": {"on_each_member's_sign": {"agree": 3, "disagree": 0}, "on_each_pair's_order": {"agree": 3, "disagree": 0}, "mean_difference": 0.2, "mean_absolute_difference_as_percent_of_the_mean_size": 29.4, "mean_absolute_difference_in_changes_between_members_as_percent_of_their_mean_size": 65.2}, "RPBE-D3 against r²SCAN+rVV10": {"on_each_member's_sign": {"agree": 3, "disagree": 0}, "on_each_pair's_order": {"agree": 3, "disagree": 0}, "mean_difference": 0.213, "mean_absolute_difference_as_percent_of_the_mean_size": 31.4, "mean_absolute_difference_in_changes_between_members_as_percent_of_their_mean_size": 165.2}, "HSE06-D3 against r²SCAN+rVV10": {"on_each_member's_sign": {"agree": 3, "disagree": 0}, "on_each_pair's_order": {"agree": 3, "disagree": 0}, "mean_difference": -0.123, "mean_absolute_difference_as_percent_of_the_mean_size": 18.1, "mean_absolute_difference_in_changes_between_members_as_percent_of_their_mean_size": 17.4}, "ωB97M-V against r²SCAN+rVV10": {"on_each_member's_sign": {"agree": 3, "disagree": 0}, "on_each_pair's_order": {"agree": 3, "disagree": 0}, "mean_difference": 0.00667, "mean_absolute_difference_as_percent_of_the_mean_size": 7.8, "mean_absolute_difference_in_changes_between_members_as_percent_of_their_mean_size": 56.5}}}]}